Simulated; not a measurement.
{"formula": "Ba2GdRuO6", "space_group": "Fm-3m", "property": "effective masses", "method": {"name": "r²SCAN without spin–orbit coupling or phonons, as the bare bands' conductivity masses, averaged over each edge's carriers at 300 K", "program": "The DFT code and BoltzTraP2 26.3.1", "known_error": "We have no test on magnets, whose masses depend strongly on the functional."}, "notes": ["The distance to the next band is the least at one k-point, among the states within 0.1 eV of the edge.", "The masses are averaged over magnetic domains.", "Spin–orbit coupling on its heavy atoms can change the masses markedly.", "The moments are held in their order, which a real crystal may have lost at 300 K. Another order, even of nearly the same energy, can halve or double a heavy mass.", "The remaining notes are on the crystal's structure and ground state.", "r²SCAN can choose the wrong magnetic order, or give one to a crystal that really has none."], "caution": "Some of these results are doubtful; see the notes after them.", "structure": {"cell": {"a": 8.412}, "sites": [["Ba", "8c", 0.25, 0.25, 0.25], ["Gd", "4a", 0, 0, 0], ["Ru", "4b", 0.5, 0.5, 0.5], ["O", "24e", 0.2676, 0, 0]], "relaxed_in": "r²SCAN", "starting_structure": "a guess, made by putting other elements into another crystal's structure, and relaxing or resizing it with learned potentials"}, "values": {"electron_mass_mₑ": 0.76, "electron_density_of_states_mass_mₑ": 1.4, "effective_density_of_conduction_states_at_300_K_per_cm3": 4.1e+19, "distance_to_the_next_conduction_band_of_its_spin_eV": 0.54, "hole_mass_mₑ": 2.4, "hole_density_of_states_mass_mₑ": 3.2, "effective_density_of_valence_states_at_300_K_per_cm3": 1.4e+20, "distance_to_the_next_valence_band_of_its_spin_eV": 0.21}, "ground_state": {"method": "r²SCAN", "program": "dft", "energy_above_hull_meV_per_atom": 0, "magnetic_order": "antiferromagnetic"}, "notes_on_the_results": {"notes": ["The gap of these bands, 0.93 eV, is well under HSE06's, 2.20, so their edges may be other states than the real ones, or have other shapes.", "The magnetic cell is twice as large as the crystal's primitive cell. That folds the bands, so the next band can be the same one, brought from another wavevector.", "The remaining notes are on the crystal's structure and ground state.", "Without a U, the gap in r²SCAN of a compound with moments on an open d shell can be several times too narrow.", "The ground state leaves out spin–orbit coupling, which is strong on Ru, and can change or remove the moments, and with them the order and any gap."]}, "run_times": {"this_property": ["r²SCAN single point with band energies, 5 runs (20 atoms, 150 k-points, spin-polarised): from 16 s (bands at 113 k-points) to 57 s (bands at 320 k-points) on 16 vCPUs, summing to 2.3 min.", "BoltzTraP2, band interpolation and Boltzmann transport (20 atoms, 8 bands, 320 irreducible k-points): 5 s on 4 vCPUs (AMD EPYC).", "Together these used 37 vCPU-minutes."]}}